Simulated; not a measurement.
{"formula": "Sc4PdIn12", "space_group": "Im-3m", "property": "orbital make-up of the electronic states", "method": {"name": "r²SCAN, with Löwdin's projections of the states", "program": "our DFT code", "known_error": "In our tests on 61 crystals, our DFT code and VASP agreed within 0.05 eV on a centre and 1 point on a share nine times in ten, but another choice of orbitals often changes a share by 10 to 60% of itself, and typically moves a centre by 0.1 eV, or by 0.3 for an early metal's d and 0.7 for a metal's p."}, "notes": ["Our DFT code projects the states on free atoms' orbitals, made orthogonal by Löwdin's method, and our own script averages over energy, so counts and shares are approximate.", "A shell's centre is the mean energy of the middle 80% of its filled states, over all its element's atoms, and its marks are the means around their 10% and 90% points. Its count includes its share of the bonds, so a formally empty shell has one too.", "Energies are from the Fermi level, and states are counted down to −12 eV, or −17 for Sc 3d, In 5s and In 5p. A shell may have gaps between its marks, so its centre is a mean and needn't be a level. Weight in a distant band can pull a mark far out, and the centre too.", "Densities of states are of both spins, and are converged to about 5%, except beside narrow peaks and in dips. Those at the Fermi level are averaged over about 0.1 eV, so beside a steep edge they take in its tail.", "The rest of the states lies in shells that aren't named, such as most elements' outer s, or in no orbital, as between the atoms. Most metals' empty p shells aren't projected on, so their neighbours' counts and shares take in part of that weight.", "The d shell of Sc is wide enough to take in part of the neighbours' states, so its weight in the filled states and at the Fermi level can be too high.", "These states are calculated without spin–orbit coupling, which would split In 5p."], "structure": {"cell": {"a": 9.174}, "sites": [["Sc", "8c", 0.25, 0.25, 0.25], ["Pd", "2a", 0, 0, 0], ["In", "12d", 0.25, 0, 0.5], ["In", "12e", 0.2838, 0, 0]], "relaxed_in": "r²SCAN", "starting_structure": "a guess, made by putting other elements into a known structure and scaling its cell"}, "values": {"filled_shells": {"Sc 3d": {"electrons_per_atom": 1.9, "centre_eV": -1.75, "lower_mark_eV": -5.2, "upper_mark_eV": -0.4}, "Pd 4d": {"electrons_per_atom": 9.3, "centre_eV": -4.06, "lower_mark_eV": -5.2, "upper_mark_eV": -2.6}, "In 5s": {"electrons_per_atom": 1.1, "centre_eV": -5.89, "lower_mark_eV": -9.3, "upper_mark_eV": -1.8}, "In 5p": {"electrons_per_atom": 2.1, "centre_eV": -3.55, "lower_mark_eV": -7.8, "upper_mark_eV": -0.9}}, "states_at_the_fermi_level_per_eV_per_atom": 0.31, "mean_states_per_eV_per_atom_in_ranges_from_the_fermi_level": {"−1.5 to 0 eV": 0.43, "−0.3 to 0 eV": 0.24, "0 to 0.3 eV": 0.42, "0 to 1.5 eV": 0.82}, "shares_at_the_fermi_level_percent": {"Sc 3d": 48, "In 5p": 32, "In 5s": 14, "Pd 4d": 2, "the rest": 4}, "states_at_the_fermi_level_per_eV_per_atom_of_its_element": {"Sc 3d": 0.62, "Pd 4d": 0.1, "In 5s": 0.061, "In 5p": 0.14}}, "ground_state": {"method": "r²SCAN", "program": "our DFT code", "energy_above_hull_meV_per_atom": 79, "magnetic_order": "none"}, "notes_on_the_results": {"notes": ["Within 1.5 eV of the Fermi level the density of states, per eV and atom and averaged over about 0.1 eV, is highest (1.79) at +1.45 eV. Within 1.5 eV of the Fermi level it is lowest (0.22) at −0.10 eV."]}, "run_times": {"this_property": ["Our DFT code, r²SCAN single point with density of states (17 atoms, 6×6×6 k-mesh, 10×10×10 k-mesh for the density of states): 25 s on 16 vCPUs (AMD EPYC)."]}}